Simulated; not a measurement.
{"formula": "Rb2NbO2F3", "space_group": "Pnma", "property": "band gap", "method": {"name": "HSE06, without phonons or spin–orbit coupling, but for the values that name the coupling", "program": "dft"}, "notes": ["Coordinates of k are in the reciprocal axes of the conventional cell."], "values": {"band_gap_eV": 4.7, "gap_type": "direct", "valence_top_at": "zone-boundary point k = (0.5, 0, 0.5)", "conduction_bottom_at": "zone-boundary point k = (0.5, 0, 0.5)", "least_direct_gap_eV": 4.7, "band_gap_with_spin_orbit_eV": 4.7}, "structure": {"cell": {"a": 7.752, "b": 5.808, "c": 12.349}, "sites": [["Rb", "4c", 0.0092, 0.25, 0.2351], ["Rb", "4c", 0.1408, 0.25, 0.5819], ["Nb", "4c", 0.1302, 0.25, 0.9343], ["O", "4a", 0, 0, 0], ["O", "4c", 0.0292, 0.25, 0.8062], ["F", "4c", 0.2843, 0.25, 0.0821], ["F", "8d", 0.1883, 0.5171, 0.3919]], "relaxed_in": "r²SCAN", "starting_structure": "a guess, made by putting other elements into another crystal's structure, and relaxing or resizing it with learned potentials"}, "ground_state": {"method": "r²SCAN", "program": "dft", "energy_above_hull_meV_per_atom": 0, "band_gap_eV": 3.63, "magnetic_order": "none"}, "notes_on_the_results": {"notes": ["The valence bands are as high at Γ, to within 0.01 eV.", "The conduction bands are as low at the zone-boundary point k = (0.5, 0, 0), to within 0.01 eV.", "Spin–orbit coupling doesn't change the gap in r²SCAN on this structure, and so is taken not to change HSE06's."], "on_the_method": {"known_error": "In our tests on 35 oxides of early transition metals to which it gave over 4 eV, HSE06's gap was always wider than the measured one, mostly an edge of absorption, by 1.0 eV on average."}}, "run_times": {"this_property": ["HSE06 single point with band energies (32 atoms, 18 k-points, bands at 8 k-points): 78 s on 16 vCPUs (Intel Xeon).", "r²SCAN+SOC single point with band energies (32 atoms, 16 k-points, with a search for the band edges over many further k-points): 42 s on 16 vCPUs (Intel Xeon).", "Together these used 32 vCPU-minutes.", "Of these, the runs added for a study of the band edges with spin–orbit coupling (methods run: r²SCAN+SOC) used 11 vCPU-minutes.", "A calculation may also rest on runs that weren't added for it."]}}